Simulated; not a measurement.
{"material": "amorphous Si₉₅Ti₅ oxynitride with 30% N", "family": "silicate, aluminate and oxynitride glasses", "design": {"Al": 0, "Mg": 0, "Sr": 0, "La": 0, "Y": 0, "Sc": 0, "Ta": 0, "Ti": 5, "nitrogen": 30}, "nominal_atomic_percent": {"Si": 34.68, "Ti": 1.82, "O": 44.44, "N": 19.05}, "method": "One small cell of this glass, which a learned potential quenched from the melt. r²SCAN in the DFT code relaxed the atoms without spin, in a cell whose volume the potential had set, and HSE06 was run on the result. A gap lies between a cell's highest filled and lowest empty levels at Γ, so tail and defect states count. The formation energy is from the elements' crystals and O₂ and N₂ molecules, with no correction. The quench is many orders of magnitude faster than any real melt's, and the glass has no hydrogen or pores, so a deposited film may be denser or lighter. This composition may crystallise, unmix or lose nitrogen when it is really melted.", "check_against_measurements": "None of these values has been checked against measurements.", "atoms_in_the_cell": {"N": 16, "O": 36, "Si": 28, "Ti": 2}, "shows_crystalline_order": false, "formation_energy_ev_per_atom": -2.232, "r2scan_gap_ev": 1.807, "hse06_gap_ev": 2.887, "relaxation": {"converged": true, "steps": 7, "energy_change_ev": -0.149, "largest_force_left_ev_per_angstrom": 0.032}, "structure_from_the_learned_potential": {"cubic_cell_side_angstrom": 10.23, "positions_angstrom": {"N": [[4.141, 7.965, 4.525], [0.161, 9.853, 1.272], [0.046, 4.667, 3.5], [9.757, 7.151, 4.782], [2.228, 3.888, 8.606], [1.885, 5.889, 0.416], [2.311, 9.169, 9.808], [8.085, 6.111, 8.749], [6.625, 7.972, 5.99], [9.387, 5.049, 0.676], [5.584, 5.362, 10.138], [1.099, 3.193, 1.223], [9.724, 3.519, 8.59], [2.886, 1.005, 0.797], [7.555, 0.715, 5.311], [10.078, 7.605, 9.812]], "O": [[0.05, 7.014, 2.143], [9.484, 8.15, 7.168], [2.053, 6.562, 3.706], [6.42, 10.078, 7.758], [8.537, 3.146, 2.206], [8.581, 1.254, 7.819], [8.518, 4.754, 5.563], [1.722, 8.292, 6.019], [6.604, 2.979, 3.878], [6.202, 2.247, 6.551], [2.778, 0.151, 5.12], [2.853, 8.66, 2.24], [0.732, 1.063, 8.895], [8.72, 0.676, 2.954], [7.371, 3.603, 9.472], [6.554, 7.333, 0.913], [10.002, 9.894, 5.168], [0.777, 3.997, 6.157], [9.663, 2.312, 4.774], [3.396, 2.664, 5.864], [6.219, 8.865, 3.098], [4.915, 9.361, 0.841], [6.756, 6.603, 4.014], [7.549, 9.766, 0.971], [3.481, 3.607, 0.947], [4.953, 3.024, 8.85], [5.832, 7.694, 8.593], [4.39, 6.482, 2.301], [8.876, 1.554, 0.212], [2.796, 2.16, 3.294], [6.63, 4.985, 2.3], [6.016, 2.797, 1.196], [0.371, 5.885, 7.832], [4.971, 1.126, 4.377], [3.158, 1.093, 8.217], [4.197, 8.912, 6.951]], "Si": [[6.579, 6.586, 9.44], [0.734, 8.896, 0.146], [8.656, 4.552, 9.435], [6.314, 8.936, 1.501], [2.564, 2.409, 1.703], [2.222, 0.652, 9.442], [5.881, 7.948, 4.437], [0.323, 6.324, 0.68], [2.17, 4.302, 0.146], [9.546, 7.01, 8.331], [8.937, 0.354, 1.362], [5.659, 5.954, 1.506], [5.773, 8.663, 7.286], [9.05, 0.82, 4.521], [0.117, 8.421, 5.759], [3.202, 8.901, 5.671], [3.312, 7.383, 3.144], [9.834, 3.909, 5.006], [6.968, 3.408, 2.374], [3.428, 1.558, 4.672], [9.529, 1.85, 8.993], [9.93, 3.942, 1.923], [0.774, 4.3, 7.762], [5.849, 3.645, 10.011], [7.248, 0.996, 6.987], [0.439, 6.35, 3.565], [3.309, 9.576, 0.983], [6.307, 1.82, 4.934]], "Ti": [[7.995, 6.545, 5.343], [3.565, 2.772, 7.726]]}}, "structure_relaxed_by_dft": {"cubic_cell_side_angstrom": 10.23, "positions_angstrom": {"N": [[4.136, 7.945, 4.524], [0.19, 9.856, 1.225], [0.04, 4.69, 3.485], [9.761, 7.175, 4.746], [2.234, 3.857, 8.619], [1.822, 5.869, 0.448], [2.337, 9.174, 9.785], [8.091, 6.093, 8.711], [6.622, 8.029, 5.983], [9.348, 5.048, 0.681], [5.618, 5.347, 10.117], [1.075, 3.177, 1.225], [9.741, 3.512, 8.607], [2.882, 1.016, 0.795], [7.563, 0.745, 5.322], [10.071, 7.616, 9.777]], "O": [[0.001, 7.06, 2.116], [9.447, 8.098, 7.115], [2.036, 6.581, 3.652], [6.408, 10.102, 7.768], [8.522, 3.154, 2.233], [8.578, 1.261, 7.839], [8.552, 4.774, 5.587], [1.725, 8.278, 6.041], [6.592, 3.02, 3.912], [6.172, 2.242, 6.567], [2.778, 0.123, 5.101], [2.854, 8.683, 2.232], [0.722, 1.057, 8.917], [8.744, 0.664, 2.95], [7.374, 3.57, 9.445], [6.558, 7.325, 0.879], [10.025, 9.912, 5.173], [0.794, 3.985, 6.157], [9.667, 2.327, 4.757], [3.387, 2.636, 5.875], [6.24, 8.797, 3.108], [4.931, 9.383, 0.849], [6.796, 6.551, 4.112], [7.576, 9.726, 0.981], [3.445, 3.629, 0.97], [4.932, 2.989, 8.891], [5.856, 7.704, 8.583], [4.401, 6.517, 2.275], [8.877, 1.532, 0.232], [2.785, 2.146, 3.301], [6.618, 5.019, 2.309], [6.019, 2.824, 1.223], [0.381, 5.862, 7.83], [4.972, 1.13, 4.392], [3.154, 1.092, 8.207], [4.197, 8.934, 6.951]], "Si": [[6.597, 6.586, 9.425], [0.752, 8.896, 0.102], [8.653, 4.539, 9.433], [6.327, 8.923, 1.509], [2.552, 2.414, 1.713], [2.212, 0.662, 9.441], [5.878, 7.903, 4.459], [0.269, 6.339, 0.674], [2.133, 4.294, 0.168], [9.568, 6.991, 8.311], [8.957, 0.327, 1.366], [5.659, 5.965, 1.474], [5.775, 8.693, 7.285], [9.054, 0.828, 4.522], [0.13, 8.429, 5.736], [3.206, 8.886, 5.672], [3.309, 7.399, 3.123], [9.859, 3.921, 4.998], [6.958, 3.447, 2.407], [3.422, 1.546, 4.675], [9.527, 1.848, 9.017], [9.921, 3.936, 1.919], [0.787, 4.278, 7.761], [5.859, 3.614, 10.013], [7.244, 1.019, 7.001], [0.421, 6.374, 3.512], [3.315, 9.585, 0.967], [6.3, 1.841, 4.953]], "Ti": [[8.035, 6.55, 5.406], [3.562, 2.765, 7.73]]}}, "run_times": ["a learned potential's quench at 7 K/ps in LAMMPS, 4 melts to a run, 4 runs (397 to 400 atoms): 4,833 to 4,891 s each on 4 vCPUs (AMD EPYC).", "a learned potential's quench of 6 small cells in LAMMPS (82 atoms): 257 s on 4 vCPUs (AMD EPYC).", "r²SCAN relaxation, 6 runs (77 to 82 atoms): 31 to 56 s each on 16 vCPUs (AMD EPYC).", "r²SCAN single point, 6 runs (77 to 82 atoms): 6 to 12 s each on 16 vCPUs (AMD EPYC, Intel Xeon).", "HSE06 single point, 6 runs (77 to 82 atoms): 12 to 31 s each on 16 vCPUs (AMD EPYC, Intel Xeon)."]}